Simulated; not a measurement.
{"series": "Adsorption of the fluoromethanes on β-Si₃N₄(0001) with 6.0 NH₂ and 6.0 NH per nm²", "what_changes": "the number of F", "about": "These values are gathered from the members' own records, and the series may have further members that aren't given here. A pair of members is compared in the methods that have both. The methods disagree on it if two put it in opposite orders, each by more than any stated margin, and it's otherwise too close to tell if one is within that margin. Signs are counted likewise. A percentage is null where the mean size is within the margin. Agreement between methods doesn't show that they're right.", "quantities": [{"quantity": "adsorption energy, in eV", "methods_and_checks": ["Plane-wave PAW DFT, with one adsorbate in a periodic slab's cell. A learned potential proposed the poses, r²SCAN+rVV10 relaxed the best, and the other functionals took its lowest structure, which they relaxed again on metals and left as it was elsewhere, so another form may be lower in them. Each value is for the lowest structure found in which the adsorbate stays whole, counted from the clean slab and the free adsorbate, and is negative for binding. A member that reacted in every start, or in effect in its lowest structure, is missing. Reactions weren't searched for and no barrier was calculated, so a member with no remark on a lower product may be only metastable too. Members can also differ in their cell, as each one's coverage shows, and unlike surfaces in their slab's thickness and in how fully they're ended."], "members": [{"member": "CH4", "note": "0.7 per nm²; no bond to the surface; its class is unchecked against measurements", "r²SCAN+rVV10": -0.15, "rev-vdW-DF2": -0.12, "RPBE-D3": -0.15, "HSE06-D3": -0.16, "ωB97M-V": -0.15}, {"member": "CH3F", "note": "0.7 per nm²; no bond to the surface; its class is unchecked against measurements", "r²SCAN+rVV10": -0.29, "rev-vdW-DF2": -0.23, "RPBE-D3": -0.26, "HSE06-D3": -0.25, "ωB97M-V": -0.29}, {"member": "CH2F2", "note": "0.7 per nm²; no bond to the surface; its class is unchecked against measurements", "r²SCAN+rVV10": -0.4, "rev-vdW-DF2": -0.3, "RPBE-D3": -0.33, "HSE06-D3": -0.33, "ωB97M-V": -0.4}, {"member": "CHF3", "note": "0.7 per nm²; no bond to the surface; its class is unchecked against measurements", "r²SCAN+rVV10": -0.48, "rev-vdW-DF2": -0.37, "RPBE-D3": -0.38, "HSE06-D3": -0.39, "ωB97M-V": -0.48}, {"member": "CF4", "note": "0.7 per nm²; no bond to the surface; its class is unchecked against measurements", "r²SCAN+rVV10": -0.22, "rev-vdW-DF2": -0.14, "RPBE-D3": -0.12, "HSE06-D3": -0.14, "ωB97M-V": -0.2}], "agreement": {"margin": 0.05, "all methods": {"on_each_member's_sign": {"agree": 5, "disagree": 0}, "on_each_pair's_order": {"agree": 8, "disagree": 0, "too_close_to_tell": 2}}, "rev-vdW-DF2 against r²SCAN+rVV10": {"on_each_member's_sign": {"agree": 5, "disagree": 0}, "on_each_pair's_order": {"agree": 9, "disagree": 0, "too_close_to_tell": 1}, "mean_difference": 0.076, "mean_absolute_difference_as_percent_of_the_mean_size": 24.7, "mean_absolute_difference_in_changes_between_members_as_percent_of_their_mean_size": 23.8}, "RPBE-D3 against r²SCAN+rVV10": {"on_each_member's_sign": {"agree": 5, "disagree": 0}, "on_each_pair's_order": {"agree": 8, "disagree": 0, "too_close_to_tell": 2}, "mean_difference": 0.06, "mean_absolute_difference_as_percent_of_the_mean_size": 19.5, "mean_absolute_difference_in_changes_between_members_as_percent_of_their_mean_size": 32.1}, "HSE06-D3 against r²SCAN+rVV10": {"on_each_member's_sign": {"agree": 5, "disagree": 0}, "on_each_pair's_order": {"agree": 9, "disagree": 0, "too_close_to_tell": 1}, "mean_difference": 0.054, "mean_absolute_difference_as_percent_of_the_mean_size": 18.8, "mean_absolute_difference_in_changes_between_members_as_percent_of_their_mean_size": 28.6}, "ωB97M-V against r²SCAN+rVV10": {"on_each_member's_sign": {"agree": 5, "disagree": 0}, "on_each_pair's_order": {"agree": 9, "disagree": 0, "too_close_to_tell": 1}, "mean_difference": 0.004, "mean_absolute_difference_as_percent_of_the_mean_size": 1.3, "mean_absolute_difference_in_changes_between_members_as_percent_of_their_mean_size": 4.8}}}]}